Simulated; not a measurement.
{"material": "R-3c Al₂O₃(01-12) on P4₁2₁2 TeO₂(100)", "family": "junctions of semiconductors and insulators", "design": {"substrate": "TeO2", "film": "Al2O3", "fit": 1}, "method": "One abrupt interface between two stoichiometric slabs in vacuum, at 0 K, with the film strained to the substrate. Indices are on the axes of each space group's standard setting. Each crystal was relaxed beforehand in r²SCAN+rVV10 in VASP. The learned potential PET-MAD ranked its faces and endings, and with D3 chose the arrangement, and but for magnetic metals and some other magnets set the film's thinning and inner displacements and each slab's far face, which DFT holds as they are. r²SCAN+rVV10 in our DFT code (PAW, 480 eV, dipole correction) relaxed up to 6 Å on each side of the interface, and the same atoms of each slab alone, for up to three pairs of endings. The values are those of the pair with the highest work of separation less the cost of its two cuts, which is the potential's less what the bare slabs gain in DFT. Band edges are those of the unstrained bulk crystals in HSE06, plus any spin–orbit shift from r²SCAN in VASP, lined up by the atoms' potentials in each slab's middle, and followed to the interface along any field there.", "check_against_measurements": {"summary": "The valence offsets were compared with published measurements on 103 pairs, whatever face was measured, and the conduction offsets on 40, many of them derived from measured gaps. They were 0.91 and 0.93 eV off (root mean square). Half of the valence offsets were within 0.38 eV, but 19 missed by over 1 eV, and the worst by 3.9 eV. Sorted afterwards, those with a face that is said to be made neutral by a partly filled plane, or with a warning of a field, did no better than predicting no change, and those with a gap of over 6 eV were about 1.2 eV off. The work and the dipole are unchecked. About a fifth of the library was added after this comparison: most of its magnets, ordered alloys and semimetals, every crystal of over 24 atoms, and those with Pr, Nd or a noble gas.", "properties": {"valence offset": {"bar": "missed, with a mean error in a change of 0.92 eV, against a bar of 0.35 and 1.76 for predicting no change", "least_change_taken_as_resolved": "0.95 eV"}, "conduction offset": {"bar": "missed, with a mean error in a change of 0.70 eV, against a bar of 0.35 and 1.42 for predicting no change", "least_change_taken_as_resolved": "0.95 eV"}}}, "known_limit": "Our DFT code often warns that a k-mesh, which is shifted off Γ, lacks the crystal's symmetry. For 107 bulk crystals with that warning, the HSE06 gaps were within 0.1 eV of VASP's. Its effect on the slabs is untested.", "warnings": ["Nothing tests how far the two crystals would react in time, or whether this interface could be grown. Other faces, endings or oxygen contents can give very different values."], "caution": "Some of these results are doubtful; see the notes after them.", "substrate": {"formula": "TeO2", "space_group": "P4_12_12", "lattice_lengths_A": [4.776, 4.776, 7.6], "face": "(100)", "cells_in_the_ending": 1, "outer_planes_before_relaxing": "Te, O at 0.5 Å, O₂ at 1.1 Å, O at 1.6 Å (the cut goes through a plane of Te₂, and leaves it partly filled, with Te)", "on_the_relaxed_bare_face": "each element's outermost atom lies at a depth of 0.0 Å for Te and 0.2 Å for O", "hse06_gap_eV": 4.13, "r2scan_rvv10_gap_without_spin_orbit_coupling_eV": 3.46, "spin_orbit_coupling_included": true, "bare_ionisation_energy_eV": 6.53, "bare_electron_affinity_eV": 2.41}, "film": {"formula": "Al2O3", "space_group": "R-3c", "lattice_lengths_A": [4.749, 4.749, 12.952], "face": "(01-12)", "cells_in_the_ending": 1, "outer_planes_before_relaxing": "O₂, Al₂ at 0.4 Å, O₂ at 1.1 Å, Al₂ at 1.8 Å", "on_the_relaxed_bare_face": "each element's outermost atom lies at a depth of 0.0 Å for O and 0.4 Å for Al", "note": "The lattice lengths are the unstrained crystal's, and the bare levels the strained film's.", "hse06_gap_eV": 8.2, "r2scan_rvv10_gap_without_spin_orbit_coupling_eV": 7.18, "spin_orbit_coupling_included": false, "bare_ionisation_energy_eV": 8.25, "bare_electron_affinity_eV": 0.06}, "fit": "3 cells of Al₂O₃(01-12) on 2 of TeO₂(100), with [2-1-10] along [010], in 72.6 Å² and 246 atoms; the film is strained by +0.6% and −0.9% in the plane and +0.3% along its normal", "values": {"valence_offset_eV": -1.09, "conduction_offset_eV": 2.98, "work_of_separation_J_per_m2": 0.76, "shortest_distance_across_A": 1.87, "interface_dipole_eV": 0.62, "alignment": "straddling (type I), with the lower conduction edge in TeO₂ and the higher valence edge in TeO₂"}, "standard_errors": {}, "definitions": {"valence_offset_eV": "The film's valence edge less the substrate's.", "conduction_offset_eV": "The film's conduction edge less the substrate's.", "work_of_separation_J_per_m2": "The energy to part the interface into two relaxed slabs, with the film still strained.", "shortest_distance_across_A": "The shortest distance between an atom of the substrate and one of the film.", "interface_dipole_eV": "How far joining raises the film's levels against the substrate's, from where a common vacuum level puts them."}, "search": ["the learned potential PET-MAD, with D3's dispersion, relaxed 32 placings, and has a work of separation of 0.79 J/m² for this one", "TeO₂ ends, before relaxing and in one cell of its face, in Te, O at 0.5 Å, O₂ at 1.1 Å, O at 1.6 Å (the cut goes through a plane of Te₂, and leaves it partly filled, with Te)", "Al₂O₃ ends, before relaxing and in one cell of its face, in O₂, Al₂ at 0.4 Å, O₂ at 1.1 Å, Al₂ at 1.8 Å"], "other_endings": [], "bonding": "shortest distance across 1.87 Å (Al–O, the film's atom first); contacts within 1.17 times their covalent radii and 0.7 Å of both atoms' shortest: Al–O 4.1 per nm² at 1.87–1.95 Å, O–Te 4.1 per nm² at 2.13–2.32 Å", "structure": {"cell_A": [[4.776, 0.0, 0.0], [0.0, 15.2, 0.0], [0.0, 0.0, 50.4]], "symbols": "Te O O O O Te Te O O O O Te Te O O O O Te Te O O O O Te Te O O O O Te Te O O O O Te Te O O O O Te Te O O O O Te Te O O O O Te Te O O O O Te Te O O O O Te Te O O O O Te Te O O O O Te Te O O O O Te Te O O O O Te Te O O O O Te O O Al Al O O Al Al O O O O Al Al O O Al Al O O O O Al Al O O Al Al O O O O Al Al O O Al Al O O O O Al Al O O Al Al O O O O Al Al O O Al Al O O O O Al Al O O Al Al O O O O Al Al O O Al Al O O O O Al Al O O Al Al O O O O Al Al O O Al Al O O O O Al Al O O Al Al O O O O Al Al O O Al Al O O O O Al Al O O Al Al O O O O Al Al O O Al Al O O O O Al Al O O Al Al O O", "substrate_atoms": 96, "positions_from_the_learned_potential_A": [[4.68, 15.11, 6.87], [3.18, 6.4, 7.04], [1.65, 4.14, 7.84], [4.06, 1.51, 7.6], [0.88, 6.99, 8.43], [2.24, 5.55, 8.82], [2.48, 2.03, 9.08], [3.62, 3.41, 9.66], [0.72, 5.25, 10.26], [3.12, 0.58, 10.17], [1.24, 2.41, 10.72], [0.12, 3.82, 11.33], [4.64, 0.01, 11.49], [3.52, 6.19, 12.04], [1.73, 4.29, 12.59], [4.12, 1.41, 12.66], [1.16, 7.11, 13.16], [2.28, 5.7, 13.71], [2.5, 1.9, 13.93], [3.62, 3.31, 14.48], [0.66, 5.21, 14.97], [3.04, 0.49, 15.05], [1.23, 2.39, 15.55], [0.11, 3.8, 16.1], [4.67, 0.0, 16.32], [3.54, 6.19, 16.86], [1.73, 4.29, 17.36], [4.12, 1.41, 17.44], [1.16, 7.11, 17.94], [2.28, 5.7, 18.49], [2.5, 1.9, 18.7], [3.62, 3.31, 19.25], [0.66, 5.21, 19.75], [3.04, 0.49, 19.83], [1.25, 2.37, 20.37], [0.17, 3.82, 20.95], [4.31, 0.08, 21.47], [3.83, 6.08, 21.64], [1.71, 4.38, 22.16], [3.34, 1.01, 22.88], [1.58, 7.36, 22.3], [2.34, 5.87, 23.27], [2.67, 2.21, 24.36], [4.22, 3.3, 24.22], [0.59, 5.97, 24.22], [3.16, 1.35, 25.91], [1.61, 4.13, 25.95], [4.63, 4.86, 25.6], [4.68, 7.51, 6.87], [3.18, 14.0, 7.04], [1.65, 11.74, 7.84], [4.06, 9.11, 7.6], [0.88, 14.59, 8.43], [2.24, 13.15, 8.82], [2.48, 9.63, 9.08], [3.62, 11.01, 9.66], [0.72, 12.85, 10.26], [3.12, 8.18, 10.17], [1.24, 10.01, 10.72], [0.12, 11.42, 11.33], [4.64, 7.61, 11.49], [3.52, 13.79, 12.04], [1.73, 11.89, 12.59], [4.12, 9.01, 12.66], [1.16, 14.71, 13.16], [2.28, 13.3, 13.71], [2.5, 9.5, 13.93], [3.62, 10.91, 14.48], [0.66, 12.81, 14.97], [3.04, 8.09, 15.05], [1.23, 9.99, 15.55], [0.11, 11.4, 16.1], [4.67, 7.6, 16.32], [3.54, 13.79, 16.86], [1.73, 11.89, 17.36], [4.12, 9.01, 17.44], [1.16, 14.71, 17.94], [2.28, 13.3, 18.49], [2.5, 9.5, 18.7], [3.62, 10.91, 19.25], [0.66, 12.81, 19.75], [3.04, 8.09, 19.83], [1.26, 9.98, 20.37], [0.1, 11.4, 20.88], [4.76, 7.53, 20.88], [3.2, 13.77, 21.58], [1.67, 11.79, 22.27], [4.11, 8.9, 22.05], [0.69, 14.4, 23.05], [2.12, 13.24, 23.37], [2.67, 9.17, 23.36], [4.07, 10.53, 23.81], [1.19, 12.37, 24.99], [3.13, 7.74, 24.43], [1.39, 9.7, 25.79], [0.01, 11.0, 25.57], [4.49, 8.81, 43.53], [0.57, 11.34, 43.53], [1.2, 7.93, 43.12], [3.86, 10.46, 43.12], [2.79, 11.92, 42.62], [2.27, 9.38, 42.62], [3.71, 8.27, 41.84], [1.35, 10.8, 41.84], [0.6, 12.61, 41.39], [4.46, 10.08, 41.39], [2.07, 10.89, 40.11], [2.99, 8.35, 40.11], [3.72, 10.13, 39.73], [1.34, 12.66, 39.73], [0.41, 9.02, 39.02], [4.65, 11.55, 39.02], [1.34, 10.45, 38.31], [3.72, 7.91, 38.31], [3.0, 9.69, 37.95], [2.07, 12.22, 37.95], [4.45, 8.0, 36.6], [0.61, 10.53, 36.6], [1.34, 12.31, 36.25], [3.73, 9.78, 36.25], [2.8, 11.2, 35.54], [2.27, 8.67, 35.54], [3.73, 12.63, 34.82], [1.34, 10.1, 34.82], [0.61, 11.88, 34.47], [4.45, 9.34, 34.47], [2.07, 10.18, 33.12], [3.0, 12.72, 33.12], [3.72, 9.43, 32.77], [1.34, 11.96, 32.77], [0.41, 8.32, 32.07], [4.65, 10.85, 32.09], [1.34, 9.73, 31.35], [3.72, 12.28, 31.39], [3.0, 8.98, 30.96], [2.07, 11.52, 31.0], [4.45, 12.33, 29.76], [0.62, 9.81, 29.7], [1.32, 11.56, 29.32], [3.76, 9.13, 29.24], [2.77, 10.5, 28.47], [2.23, 7.92, 28.42], [3.75, 12.02, 28.1], [1.29, 9.38, 27.7], [0.52, 11.14, 27.67], [4.44, 8.59, 27.58], [4.49, 13.88, 43.53], [0.57, 1.21, 43.53], [1.2, 13.0, 43.12], [3.86, 0.33, 43.12], [2.79, 1.78, 42.62], [2.27, 14.45, 42.62], [3.71, 13.34, 41.84], [1.35, 0.67, 41.84], [0.6, 2.48, 41.39], [4.46, 15.14, 41.39], [2.07, 0.75, 40.11], [2.99, 13.42, 40.11], [3.72, 15.19, 39.73], [1.34, 2.53, 39.73], [0.41, 14.09, 39.02], [4.65, 1.42, 39.02], [1.34, 0.31, 38.31], [3.72, 12.98, 38.31], [3.0, 14.76, 37.95], [2.07, 2.09, 37.95], [4.45, 13.07, 36.6], [0.61, 0.4, 36.6], [1.34, 2.18, 36.25], [3.73, 14.84, 36.25], [2.8, 1.07, 35.54], [2.27, 13.74, 35.54], [3.73, 2.5, 34.82], [1.34, 15.16, 34.82], [0.61, 1.74, 34.47], [4.45, 14.41, 34.47], [2.07, 0.05, 33.12], [3.0, 2.58, 33.12], [3.72, 14.5, 32.77], [1.34, 1.83, 32.77], [0.41, 13.39, 32.1], [4.65, 0.73, 32.08], [1.33, 14.83, 31.37], [3.72, 2.14, 31.32], [2.98, 14.06, 31.0], [2.06, 1.39, 30.97], [4.47, 2.24, 29.67], [0.58, 14.87, 29.72], [1.31, 1.48, 29.23], [3.69, 14.2, 29.3], [2.76, 0.33, 28.5], [2.23, 13.01, 28.54], [3.75, 1.71, 27.63], [1.19, 14.48, 27.99], [0.57, 0.93, 27.57], [4.45, 13.61, 27.61], [4.49, 3.74, 43.53], [0.57, 6.28, 43.53], [1.2, 2.86, 43.12], [3.86, 5.4, 43.12], [2.79, 6.85, 42.62], [2.27, 4.32, 42.62], [3.71, 3.2, 41.84], [1.35, 5.74, 41.84], [0.6, 7.54, 41.39], [4.46, 5.01, 41.39], [2.07, 5.82, 40.11], [2.99, 3.29, 40.11], [3.72, 5.06, 39.73], [1.34, 7.59, 39.73], [0.41, 3.95, 39.02], [4.65, 6.49, 39.02], [1.34, 5.38, 38.31], [3.72, 2.85, 38.31], [3.0, 4.63, 37.95], [2.07, 7.16, 37.95], [4.45, 2.93, 36.6], [0.61, 5.46, 36.6], [1.34, 7.24, 36.25], [3.73, 4.71, 36.25], [2.8, 6.14, 35.54], [2.27, 3.6, 35.54], [3.73, 7.56, 34.82], [1.34, 5.03, 34.82], [0.61, 6.81, 34.47], [4.45, 4.28, 34.47], [2.07, 5.12, 33.12], [3.0, 7.65, 33.12], [3.72, 4.36, 32.77], [1.34, 6.9, 32.77], [0.41, 3.26, 32.07], [4.66, 5.79, 32.06], [1.34, 4.67, 31.32], [3.73, 7.21, 31.34], [3.0, 3.93, 30.95], [2.07, 6.46, 30.96], [4.46, 7.24, 29.66], [0.63, 4.75, 29.6], [1.35, 6.5, 29.25], [3.75, 3.93, 29.22], [2.77, 5.42, 28.42], [2.3, 2.85, 28.48], [3.78, 6.94, 27.96], [1.37, 4.25, 27.83], [0.45, 6.0, 27.38], [4.47, 3.49, 27.49]], "relaxed_positions_A": [[4.68, 15.11, 6.87], [3.18, 6.4, 7.04], [1.65, 4.14, 7.84], [4.06, 1.51, 7.6], [0.88, 6.99, 8.43], [2.24, 5.55, 8.82], [2.48, 2.03, 9.08], [3.62, 3.41, 9.66], [0.72, 5.25, 10.26], [3.12, 0.58, 10.17], [1.24, 2.41, 10.72], [0.12, 3.82, 11.33], [4.64, 0.01, 11.49], [3.52, 6.19, 12.04], [1.73, 4.29, 12.59], [4.12, 1.41, 12.66], [1.16, 7.11, 13.16], [2.28, 5.7, 13.71], [2.5, 1.9, 13.93], [3.62, 3.31, 14.48], [0.66, 5.21, 14.97], [3.04, 0.49, 15.05], [1.23, 2.39, 15.55], [0.11, 3.8, 16.1], [4.67, 0.0, 16.32], [3.54, 6.19, 16.86], [1.73, 4.29, 17.36], [4.12, 1.41, 17.44], [1.16, 7.11, 17.94], [2.28, 5.7, 18.49], [2.5, 1.9, 18.7], [3.62, 3.31, 19.25], [0.66, 5.21, 19.75], [3.04, 0.49, 19.83], [1.25, 2.38, 20.37], [0.17, 3.82, 20.95], [4.34, 0.06, 21.45], [3.82, 6.08, 21.63], [1.7, 4.38, 22.16], [3.42, 1.02, 22.86], [1.57, 7.33, 22.27], [2.32, 5.87, 23.25], [2.7, 2.2, 24.32], [4.22, 3.3, 24.22], [0.6, 5.95, 24.22], [3.16, 1.34, 25.87], [1.59, 4.12, 25.93], [4.63, 4.86, 25.6], [4.68, 7.51, 6.87], [3.18, 14.0, 7.04], [1.65, 11.74, 7.84], [4.06, 9.11, 7.6], [0.88, 14.59, 8.43], [2.24, 13.15, 8.82], [2.48, 9.63, 9.08], [3.62, 11.01, 9.66], [0.72, 12.85, 10.26], [3.12, 8.18, 10.17], [1.24, 10.01, 10.72], [0.12, 11.42, 11.33], [4.64, 7.61, 11.49], [3.52, 13.79, 12.04], [1.73, 11.89, 12.59], [4.12, 9.01, 12.66], [1.16, 14.71, 13.16], [2.28, 13.3, 13.71], [2.5, 9.5, 13.93], [3.62, 10.91, 14.48], [0.66, 12.81, 14.97], [3.04, 8.09, 15.05], [1.23, 9.99, 15.55], [0.11, 11.4, 16.1], [4.67, 7.6, 16.32], [3.54, 13.79, 16.86], [1.73, 11.89, 17.36], [4.12, 9.01, 17.44], [1.16, 14.71, 17.94], [2.28, 13.3, 18.49], [2.5, 9.5, 18.7], [3.62, 10.91, 19.25], [0.66, 12.81, 19.75], [3.04, 8.09, 19.83], [1.25, 9.98, 20.35], [0.11, 11.39, 20.87], [4.75, 7.52, 20.88], [3.24, 13.77, 21.57], [1.69, 11.78, 22.25], [4.11, 8.89, 22.04], [0.75, 14.4, 23.01], [2.16, 13.22, 23.34], [2.67, 9.17, 23.36], [4.05, 10.5, 23.83], [1.18, 12.37, 24.94], [3.11, 7.74, 24.41], [1.37, 9.72, 25.78], [0.02, 11.03, 25.57], [4.48, 8.81, 43.52], [0.56, 11.34, 43.52], [1.19, 7.93, 43.11], [3.85, 10.46, 43.11], [2.78, 11.91, 42.6], [2.26, 9.38, 42.6], [3.7, 8.27, 41.83], [1.34, 10.8, 41.83], [0.59, 12.61, 41.38], [4.45, 10.07, 41.38], [2.06, 10.88, 40.1], [2.98, 8.35, 40.1], [3.71, 10.13, 39.71], [1.33, 12.66, 39.71], [0.4, 9.02, 39.0], [4.64, 11.55, 39.0], [1.33, 10.44, 38.29], [3.71, 7.91, 38.29], [2.98, 9.69, 37.94], [2.05, 12.22, 37.94], [4.44, 8.0, 36.59], [0.6, 10.53, 36.59], [1.32, 12.31, 36.23], [3.71, 9.77, 36.24], [2.78, 11.2, 35.52], [2.25, 8.67, 35.52], [3.71, 12.63, 34.81], [1.32, 10.1, 34.81], [0.6, 11.87, 34.46], [4.44, 9.34, 34.46], [2.05, 10.18, 33.11], [2.98, 12.71, 33.11], [3.71, 9.43, 32.75], [1.33, 11.96, 32.75], [0.4, 8.31, 32.05], [4.64, 10.85, 32.07], [1.33, 9.73, 31.34], [3.7, 12.28, 31.38], [2.98, 8.97, 30.93], [2.06, 11.51, 30.98], [4.43, 12.33, 29.74], [0.61, 9.8, 29.67], [1.3, 11.56, 29.3], [3.74, 9.12, 29.23], [2.75, 10.49, 28.46], [2.21, 7.91, 28.4], [3.73, 12.01, 28.08], [1.27, 9.37, 27.69], [0.5, 11.15, 27.65], [4.42, 8.59, 27.56], [4.48, 13.87, 43.52], [0.56, 1.21, 43.52], [1.19, 12.99, 43.11], [3.85, 0.33, 43.11], [2.78, 1.78, 42.6], [2.26, 14.45, 42.6], [3.7, 13.33, 41.83], [1.34, 0.67, 41.83], [0.59, 2.47, 41.38], [4.45, 15.14, 41.38], [2.06, 0.75, 40.1], [2.98, 13.42, 40.1], [3.71, 15.19, 39.71], [1.33, 2.52, 39.71], [0.4, 14.08, 39.0], [4.64, 1.42, 39.0], [1.33, 0.31, 38.29], [3.71, 12.98, 38.29], [2.98, 14.76, 37.94], [2.05, 2.09, 37.94], [4.44, 13.06, 36.59], [0.6, 0.4, 36.59], [1.32, 2.17, 36.23], [3.71, 14.84, 36.24], [2.78, 1.07, 35.52], [2.25, 13.73, 35.52], [3.71, 2.5, 34.81], [1.32, 15.16, 34.81], [0.6, 1.74, 34.46], [4.44, 14.41, 34.46], [2.05, 0.05, 33.11], [2.98, 2.58, 33.11], [3.71, 14.49, 32.75], [1.33, 1.83, 32.75], [0.4, 13.39, 32.07], [4.64, 0.72, 32.06], [1.32, 14.82, 31.35], [3.71, 2.14, 31.31], [2.97, 14.06, 30.98], [2.05, 1.39, 30.95], [4.45, 2.23, 29.64], [0.57, 14.86, 29.7], [1.3, 1.47, 29.21], [3.68, 14.2, 29.28], [2.74, 0.33, 28.48], [2.21, 13.01, 28.53], [3.73, 1.7, 27.62], [1.17, 14.48, 27.96], [0.56, 0.92, 27.55], [4.43, 13.6, 27.59], [4.48, 3.74, 43.52], [0.56, 6.27, 43.52], [1.19, 2.86, 43.11], [3.85, 5.4, 43.11], [2.78, 6.85, 42.6], [2.26, 4.31, 42.6], [3.7, 3.2, 41.83], [1.34, 5.73, 41.83], [0.59, 7.54, 41.38], [4.45, 5.01, 41.38], [2.06, 5.82, 40.1], [2.98, 3.28, 40.1], [3.71, 5.06, 39.71], [1.33, 7.59, 39.71], [0.4, 3.95, 39.0], [4.64, 6.48, 39.0], [1.33, 5.38, 38.29], [3.71, 2.84, 38.29], [2.98, 4.62, 37.94], [2.05, 7.16, 37.94], [4.44, 2.93, 36.59], [0.6, 5.46, 36.59], [1.32, 7.24, 36.23], [3.71, 4.71, 36.24], [2.78, 6.13, 35.52], [2.25, 3.6, 35.52], [3.71, 7.56, 34.81], [1.32, 5.03, 34.81], [0.6, 6.81, 34.46], [4.44, 4.27, 34.46], [2.05, 5.11, 33.11], [2.98, 7.65, 33.11], [3.71, 4.36, 32.75], [1.33, 6.89, 32.75], [0.4, 3.26, 32.05], [4.65, 5.78, 32.03], [1.33, 4.66, 31.31], [3.71, 7.2, 31.32], [2.98, 3.93, 30.93], [2.06, 6.45, 30.94], [4.45, 7.24, 29.64], [0.62, 4.75, 29.58], [1.33, 6.5, 29.24], [3.73, 3.93, 29.2], [2.76, 5.42, 28.4], [2.29, 2.84, 28.45], [3.77, 6.94, 27.94], [1.36, 4.24, 27.81], [0.44, 6.0, 27.35], [4.46, 3.49, 27.46]], "largest_force_eV_per_A": 0.064}, "notes_on_the_results": {"warnings": ["TeO₂'s bare levels, and so the dipole, are those of its partly filled plane, and may be far from a real surface's. So may the line-up, where the crystals hardly bond.", "The joined cell has rearranged, moving an atom of O in TeO₂ by 2.0 Å, and another search could end elsewhere.", "The crystals have begun to react or mix, and the values include that. These atoms have lost at least half of their shortest bonds to their own crystal, and are bonded to the other: 2 O of TeO₂ (from Te to Al)."]}, "run_times": ["structure search with the learned potential PET-MAD and D3 (246 atoms): 1,137 s on 16 vCPUs (AMD EPYC).", "r²SCAN+rVV10 potentials and edges of a bulk crystal in our DFT code, 2 runs (10 to 12 atoms): 5 to 8 s each on 16 vCPUs (AMD EPYC).", "HSE06 band edges of a bulk crystal in our DFT code, 2 runs (10 to 12 atoms): 10 to 20 s each on 16 vCPUs (AMD EPYC, Intel Xeon).", "r²SCAN+rVV10 relaxation of a slab in our DFT code, 3 runs (96 to 246 atoms): 110 to 710 s each on 16 vCPUs (AMD EPYC, Intel Xeon).", "r²SCAN+rVV10 single point of a slab in our DFT code, 3 runs (96 to 246 atoms): 81 to 247 s each on 16 vCPUs (AMD EPYC, Intel Xeon)."]}